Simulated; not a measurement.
{"material": "P6₃/mmc La(0001) on I4/mmm Ca₄Bi₂O(001)", "family": "metals on semiconductors and insulators", "design": {"substrate": "Ca4Bi2O", "film": "La", "fit": 1}, "method": "One abrupt interface between two stoichiometric slabs in vacuum, at 0 K, with the film strained to the substrate. Indices are on the axes of each space group's standard setting. Each crystal was relaxed beforehand in r²SCAN+rVV10 in VASP. The learned potential PET-MAD ranked its faces and endings, and with D3 chose the arrangement, and but for magnetic metals and some other magnets set the film's thinning and inner displacements and each slab's far face, which DFT holds as they are. r²SCAN+rVV10 in our DFT code (PAW, 480 eV, dipole correction) relaxed up to 6 Å on each side of the interface, and the same atoms of each slab alone, for up to three pairs of endings. The values are those of the pair with the highest work of separation less the cost of its two cuts, which is the potential's less what the bare slabs gain in DFT. Band edges are those of the unstrained bulk crystals in HSE06, plus any spin–orbit shift from r²SCAN in VASP, lined up by the atoms' potentials in each slab's middle, and followed to the interface along any field there.", "check_against_measurements": {"summary": "The barriers were compared with published measurements on 249 pairs, whatever face was measured and with a pair's two barriers related by its measured gap, and were 0.45 eV off for electrons and 0.53 for holes (root mean square), with the largest misses on wide gaps. Their differences between two substrates under one metal beat predicting none, though for electrons only narrowly without the gaps of over 5 eV, but those between two metals on one substrate didn't: they were 0.44 eV off against 0.38, though 70% of those measured at 0.2 eV or more had the right sign. The works were compared with those of 62 pairs, mostly from liquid drops on ceramics or glass and then raised by 28% (the median by which the solid metals' calculated surface energies exceed their liquids' measured surface tensions), and were 0.76 J/m² too high on average, most of all on nitrides, SiC and diamond, and their differences were worse than predicting none (1.04 against 0.54 J/m²). The dipole is unchecked. Where two metals' barriers were calculated to differ by 0.65 eV or more, the measured difference was typically a third of that, so a ranking of metals is the calculation's, and may not hold in real contacts. The 25 electron barriers that were calculated at 0.6 eV or less, with 1.5 eV or more for holes, were 0.5 eV too low on average. About a fifth of the library was added after this comparison: most of its magnets, ordered alloys and semimetals, every crystal of over 24 atoms, and those with Pr, Nd or a noble gas. Eleven electron barriers with those metals, seven of them Cr's, were then 0.77 eV off, or 0.43 without Cr on BN, which was 2.2 eV too low. Three more were stopped unfinished.", "properties": {"electron barrier": {"bar": "missed, with an error in a change of substrate of 0.63 eV, against a bar of 0.40 and 1.31 for predicting no change", "least_change_taken_as_resolved": "0.65 eV"}, "hole barrier": {"bar": "missed, with an error in a change of substrate of 0.80 eV, against a bar of 0.40 and 1.71 for predicting no change", "least_change_taken_as_resolved": "0.8 eV"}}, "failed": {"a barrier's change between two metals on one substrate": "an error of 0.44 eV, against a bar of 0.40 and 0.38 for predicting no change", "work of separation": "an error in a change of 1.04 J/m², against a bar of 0.45 and 0.54 for predicting no change"}}, "known_limit": "Against measurements of liquid metals on crystals with a gap, this method's works of separation did worse than predicting no change. They are those of ideal, clean faces, and can be many times the measured ones, above all on diamond, SiC and nitrides. Our DFT code often warns that a k-mesh, which is shifted off Γ, lacks the crystal's symmetry. For 107 bulk crystals with that warning, the HSE06 gaps were within 0.1 eV of VASP's. Its effect on the slabs is untested.", "warnings": ["Nothing tests how far the two crystals would react in time, or whether this interface could be grown. Other faces, endings or oxygen contents can give very different values."], "caution": "Some of these results are doubtful; see the notes after them.", "substrate": {"formula": "Ca4Bi2O", "space_group": "I4/mmm", "lattice_lengths_A": [4.722, 4.722, 16.466], "face": "(001)", "cells_in_the_ending": 1, "outer_planes_before_relaxing": "Ca, Bi at 0.4 Å, Ca₂O at 2.7 Å", "on_the_relaxed_bare_face": "each element's outermost atom lies at a depth of 0.0 Å for Ca, 0.2 Å for Bi and 2.5 Å for O", "hse06_gap_eV": 0.92, "r2scan_rvv10_gap_without_spin_orbit_coupling_eV": 1.15, "spin_orbit_coupling_included": true, "bare_ionisation_energy_eV": 3.52, "bare_electron_affinity_eV": 2.6}, "film": {"formula": "La", "space_group": "P6_3/mmc", "lattice_lengths_A": [3.75, 3.75, 11.956], "face": "(0001)", "cells_in_the_ending": 1, "outer_planes_before_relaxing": "La, La at 3.0 Å", "note": "The lattice lengths are the unstrained crystal's, and the bare levels the strained film's.", "bare_work_function_eV": 3.34}, "fit": "9 cells of La(0001) on 5 of Ca₄Bi₂O(001), with [1-100] along [1-10], in 111.5 Å² and 141 atoms; the film is strained by +2.8% and −1.1% in the plane and −0.9% along its normal", "values": {"electron_barrier_eV": -0.08, "hole_barrier_eV": 1.01, "work_of_separation_J_per_m2": 0.94, "shortest_distance_across_A": 3.6, "interface_dipole_eV": 0.83}, "standard_errors": {"electron_barrier_eV": 0.2, "hole_barrier_eV": 0.2, "interface_dipole_eV": 0.2}, "definitions": {"electron_barrier_eV": "The substrate's conduction edge less the Fermi level.", "hole_barrier_eV": "The Fermi level less the substrate's valence edge.", "work_of_separation_J_per_m2": "The energy to part the interface into two relaxed slabs, with the film still strained.", "shortest_distance_across_A": "The shortest distance between an atom of the substrate and one of the film.", "interface_dipole_eV": "How far joining raises the film's levels against the substrate's, from where a common vacuum level puts them.", "standard_errors": "Rough allowances for tied endings, a field in a slab, charge in r²SCAN's bands or a semimetal's gap on the k-mesh. They aren't statistical, and leave out the method's own error."}, "search": ["the learned potential PET-MAD, with D3's dispersion, relaxed 32 placings, and has a work of separation of 1.09 J/m² for this one", "Ca₄Bi₂O ends, before relaxing and in one cell of its face, in Ca, Bi at 0.4 Å, Ca₂O at 2.7 Å", "La ends, before relaxing and in one cell of its face, in La, La at 3.0 Å"], "other_endings": [], "bonding": "shortest distance across 3.60 Å (La–Bi, the film's atom first); contacts within 1.17 times their covalent radii and 0.7 Å of both atoms' shortest: La–Bi 12.6 per nm² at 3.60–4.15 Å, La–Ca 13.5 per nm² at 3.61–4.17 Å", "structure": {"cell_A": [[4.722, 4.722, 0.0], [-14.165, 9.444, 0.0], [0.0, 0.0, 46.08]], "symbols": "Ca Bi Ca Ca O Bi Ca Ca Bi Ca Ca O Bi Ca Ca Bi Ca Ca O Bi Ca Ca Bi Ca Ca O Bi Ca Ca Bi Ca Ca O Bi Ca Ca Bi Ca Ca O Bi Ca Ca Bi Ca Ca O Bi Ca Ca Bi Ca Ca O Bi Ca Ca Bi Ca Ca O Bi Ca Ca Bi Ca Ca O Bi Ca Ca Bi Ca Ca O Bi Ca Ca Bi Ca Ca O Bi Ca Ca Bi Ca Ca O Bi Ca Ca Bi Ca Ca O Bi Ca Ca Bi Ca Ca O Bi Ca La La La La La La La La La La La La La La La La La La La La La La La La La La La La La La La La La La La La", "substrate_atoms": 105, "positions_from_the_learned_potential_A": [[-9.45, 9.44, 6.51], [-7.09, 11.8, 6.65], [-7.09, 9.44, 9.03], [-9.44, 11.8, 9.04], [-9.44, 9.44, 8.97], [-7.08, 11.8, 11.35], [-9.44, 9.44, 11.73], [-7.08, 11.8, 14.58], [-9.44, 9.44, 14.95], [-9.44, 11.8, 17.27], [-7.08, 9.44, 17.27], [-7.08, 11.8, 17.27], [-9.44, 9.44, 19.59], [-7.08, 11.8, 19.96], [-9.44, 9.44, 22.82], [-7.08, 11.8, 23.19], [-7.07, 9.45, 25.45], [-9.44, 11.8, 25.45], [-9.43, 9.45, 25.55], [-7.04, 11.83, 27.92], [-9.41, 9.48, 27.97], [-4.72, 4.72, 6.51], [-2.37, 7.08, 6.65], [-2.36, 4.72, 9.03], [-4.72, 7.08, 9.04], [-4.72, 4.72, 8.97], [-2.36, 7.08, 11.35], [-4.72, 4.72, 11.73], [-2.36, 7.08, 14.58], [-4.72, 4.72, 14.95], [-4.72, 7.08, 17.27], [-2.36, 4.72, 17.27], [-2.36, 7.08, 17.27], [-4.72, 4.72, 19.59], [-2.36, 7.08, 19.96], [-4.72, 4.72, 22.82], [-2.36, 7.08, 23.19], [-2.36, 4.73, 25.47], [-4.73, 7.07, 25.46], [-4.72, 4.72, 25.55], [-2.36, 7.09, 27.88], [-4.72, 4.71, 28.01], [-4.72, 9.44, 6.51], [-7.09, 7.08, 6.65], [-2.36, 9.44, 9.03], [-9.44, 7.08, 9.04], [-4.72, 9.44, 8.97], [-7.08, 7.08, 11.35], [-4.72, 9.44, 11.73], [-7.08, 7.08, 14.58], [-4.72, 9.44, 14.95], [-9.44, 7.08, 17.27], [-2.36, 9.44, 17.27], [-7.08, 7.08, 17.27], [-4.72, 9.44, 19.59], [-7.08, 7.08, 19.96], [-4.72, 9.44, 22.82], [-7.08, 7.08, 23.19], [-2.36, 9.43, 25.47], [-9.43, 7.08, 25.48], [-4.73, 9.44, 25.56], [-7.07, 7.05, 27.88], [-4.75, 9.45, 28.0], [4.72, 4.72, 6.51], [2.36, 2.36, 6.65], [-11.81, 9.44, 9.03], [-0.0, 2.36, 9.04], [-9.44, 14.16, 8.97], [2.36, 2.36, 11.35], [0.0, 0.0, 11.73], [2.36, 2.36, 14.58], [0.0, 0.0, 14.95], [-0.0, 2.36, 17.27], [-11.8, 9.44, 17.27], [2.36, 2.36, 17.27], [0.0, 0.0, 19.59], [2.36, 2.36, 19.96], [0.0, 0.0, 22.82], [2.36, 2.36, 23.19], [-11.8, 9.44, 25.48], [-0.01, 2.35, 25.48], [-9.45, 14.15, 25.55], [2.32, 2.34, 27.91], [-9.47, 14.12, 27.97], [-0.0, 4.72, 6.51], [-2.37, 2.36, 6.65], [2.36, 4.72, 9.03], [-0.0, 7.08, 9.04], [-0.0, 4.72, 8.97], [-2.36, 2.36, 11.35], [-0.0, 4.72, 11.73], [-2.36, 2.36, 14.58], [-0.0, 4.72, 14.95], [0.0, 7.08, 17.27], [2.36, 4.72, 17.27], [-2.36, 2.36, 17.27], [-0.0, 4.72, 19.59], [-2.36, 2.36, 19.96], [-0.0, 4.72, 22.82], [-2.36, 2.36, 23.19], [2.35, 4.72, 25.45], [0.01, 7.09, 25.46], [0.01, 4.72, 25.55], [-2.34, 2.4, 27.9], [0.03, 4.74, 27.99], [-13.62, 9.78, 39.57], [-10.46, 12.9, 36.82], [-1.41, 1.5, 33.85], [3.26, 3.7, 31.22], [-2.08, 2.96, 39.57], [1.08, 6.08, 36.82], [-4.1, 4.15, 33.66], [0.81, 6.52, 31.1], [1.59, 4.0, 39.57], [0.03, 2.41, 36.82], [-0.05, 4.94, 33.64], [-0.07, 2.36, 30.85], [-4.7, 5.58, 39.57], [-1.54, 8.7, 36.82], [-6.76, 6.66, 33.8], [-2.2, 9.04, 30.99], [-1.03, 6.63, 39.57], [-2.59, 5.03, 36.82], [-2.76, 7.49, 33.78], [-2.48, 5.26, 30.9], [-7.32, 8.2, 39.57], [-8.89, 6.6, 36.82], [-9.22, 9.32, 33.73], [-9.04, 7.09, 30.86], [-3.65, 9.25, 39.57], [-5.22, 7.65, 36.82], [-5.37, 10.21, 33.7], [-5.34, 7.46, 31.06], [-9.95, 10.82, 39.57], [-11.51, 9.23, 36.82], [-11.84, 11.72, 33.78], [-11.76, 9.53, 30.81], [-6.27, 11.87, 39.57], [-7.84, 10.28, 36.82], [-8.09, 12.91, 33.78], [-7.97, 10.52, 31.19]], "relaxed_positions_A": [[-9.45, 9.44, 6.51], [-7.09, 11.8, 6.65], [-7.09, 9.44, 9.03], [-9.44, 11.8, 9.04], [-9.44, 9.44, 8.97], [-7.08, 11.8, 11.35], [-9.44, 9.44, 11.73], [-7.08, 11.8, 14.58], [-9.44, 9.44, 14.95], [-9.44, 11.8, 17.27], [-7.08, 9.44, 17.27], [-7.08, 11.8, 17.27], [-9.44, 9.44, 19.59], [-7.08, 11.8, 19.96], [-9.44, 9.44, 22.82], [-7.08, 11.8, 23.19], [-7.07, 9.45, 25.47], [-9.45, 11.8, 25.47], [-9.43, 9.45, 25.48], [-7.06, 11.83, 27.92], [-9.4, 9.48, 27.99], [-4.72, 4.72, 6.51], [-2.37, 7.08, 6.65], [-2.36, 4.72, 9.03], [-4.72, 7.08, 9.04], [-4.72, 4.72, 8.97], [-2.36, 7.08, 11.35], [-4.72, 4.72, 11.73], [-2.36, 7.08, 14.58], [-4.72, 4.72, 14.95], [-4.72, 7.08, 17.27], [-2.36, 4.72, 17.27], [-2.36, 7.08, 17.27], [-4.72, 4.72, 19.59], [-2.36, 7.08, 19.96], [-4.72, 4.72, 22.82], [-2.36, 7.08, 23.19], [-2.35, 4.75, 25.5], [-4.74, 7.07, 25.49], [-4.72, 4.72, 25.48], [-2.39, 7.1, 27.88], [-4.69, 4.7, 28.05], [-4.72, 9.44, 6.51], [-7.09, 7.08, 6.65], [-2.36, 9.44, 9.03], [-9.44, 7.08, 9.04], [-4.72, 9.44, 8.97], [-7.08, 7.08, 11.35], [-4.72, 9.44, 11.73], [-7.08, 7.08, 14.58], [-4.72, 9.44, 14.95], [-9.44, 7.08, 17.27], [-2.36, 9.44, 17.27], [-7.08, 7.08, 17.27], [-4.72, 9.44, 19.59], [-7.08, 7.08, 19.96], [-4.72, 9.44, 22.82], [-7.08, 7.08, 23.19], [-2.36, 9.42, 25.5], [-9.43, 7.08, 25.49], [-4.73, 9.44, 25.49], [-7.08, 7.04, 27.9], [-4.76, 9.46, 28.03], [4.72, 4.72, 6.51], [2.36, 2.36, 6.65], [-11.81, 9.44, 9.03], [-0.0, 2.36, 9.04], [-9.44, 14.16, 8.97], [2.36, 2.36, 11.35], [0.0, 0.0, 11.73], [2.36, 2.36, 14.58], [0.0, 0.0, 14.95], [0.0, 2.36, 17.27], [-11.8, 9.44, 17.27], [2.36, 2.36, 17.27], [0.0, 0.0, 19.59], [2.36, 2.36, 19.96], [0.0, 0.0, 22.82], [2.36, 2.36, 23.19], [-11.8, 9.44, 25.5], [-0.01, 2.37, 25.51], [-9.45, 14.16, 25.5], [2.34, 2.33, 27.93], [-9.46, 14.13, 28.0], [-0.0, 4.72, 6.51], [-2.37, 2.36, 6.65], [2.36, 4.72, 9.03], [-0.0, 7.08, 9.04], [-0.0, 4.72, 8.97], [-2.36, 2.36, 11.35], [0.0, 4.72, 11.73], [-2.36, 2.36, 14.58], [0.0, 4.72, 14.95], [0.0, 7.08, 17.27], [2.36, 4.72, 17.27], [-2.36, 2.36, 17.27], [0.0, 4.72, 19.59], [-2.36, 2.36, 19.96], [0.0, 4.72, 22.82], [-2.36, 2.36, 23.19], [2.36, 4.72, 25.48], [0.02, 7.09, 25.48], [0.01, 4.73, 25.49], [-2.34, 2.39, 27.92], [0.05, 4.76, 28.03], [-13.42, 10.15, 39.71], [-10.26, 13.28, 36.95], [-1.42, 1.39, 33.97], [3.35, 3.72, 31.23], [-1.88, 3.33, 39.71], [1.28, 6.46, 36.95], [-4.1, 4.02, 33.8], [0.77, 6.35, 31.22], [1.8, 4.38, 39.71], [0.23, 2.79, 36.95], [-0.23, 4.88, 33.93], [-0.15, 2.42, 30.92], [-4.5, 5.96, 39.71], [-1.34, 9.08, 36.95], [-6.75, 6.55, 33.98], [-2.11, 9.01, 30.97], [-0.83, 7.01, 39.71], [-2.39, 5.41, 36.95], [-2.89, 7.51, 33.94], [-2.46, 5.22, 30.95], [-7.12, 8.58, 39.71], [-8.69, 6.98, 36.95], [-9.31, 9.18, 33.95], [-9.09, 7.11, 30.92], [-3.45, 9.63, 39.71], [-5.01, 8.03, 36.95], [-5.53, 10.16, 33.84], [-5.33, 7.52, 31.05], [-9.75, 11.2, 39.71], [-11.31, 9.61, 36.95], [-11.92, 11.69, 33.96], [-11.76, 9.46, 30.89], [-6.07, 12.25, 39.71], [-7.64, 10.66, 36.95], [-8.15, 12.82, 33.9], [-8.08, 10.41, 31.21]], "largest_force_eV_per_A": 0.151}, "notes_on_the_results": {"warnings": ["The Fermi level has reached r²SCAN's own conduction band, whose carriers hold it back, so the barriers are less sure. The edges are read just behind the relaxed atoms.", "A negative barrier's size isn't reliable, since the edges were corrected after the charge had settled, and the k-mesh misses the band's extremum. It means that there is little or no barrier, and that the other is about the gap.", "Relaxation hadn't settled in the joined cell (0.15 eV/Å)."]}, "run_times": ["structure search with the learned potential PET-MAD and D3 (141 atoms): 137 s on 16 vCPUs (Intel Xeon).", "r²SCAN+rVV10 potentials and edges of a bulk crystal in our DFT code (7 atoms): 9 s on 16 vCPUs (Intel Xeon).", "HSE06 band edges of a bulk crystal in our DFT code (7 atoms): 7 s on 16 vCPUs (AMD EPYC).", "r²SCAN+rVV10 relaxation of a slab in our DFT code, 4 runs (36 to 141 atoms): 514 to 6,434 s each on 16 vCPUs (AMD EPYC, Intel Xeon).", "r²SCAN+rVV10 single point of a slab in our DFT code (141 atoms): 1,521 s on 60 vCPUs (Intel Xeon).", "r²SCAN+rVV10 relaxation of a slab in our DFT code (105 atoms): 276 s on 16 vCPUs (AMD EPYC).", "r²SCAN+rVV10 single point of a slab in our DFT code (105 atoms): 240 s on 16 vCPUs (AMD EPYC).", "r²SCAN+rVV10 single point of a slab in our DFT code (36 atoms): 142 s on 16 vCPUs (AMD EPYC)."]}